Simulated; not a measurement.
{"formula": "FrGd2F7", "space_group": "Cmmm", "property": "magnetic ordering temperature, exchange couplings and magnons", "method": {"name": "r²SCAN fit to collinear orders' energies, with a classical Monte Carlo", "program": "The DFT code and UppASD 6.0.2", "known_error": "Our tests had too few crystals with such spins to give its error."}, "notes": ["These values belong to the calculated collinear order, which may well not be the real one, and another order would have others.", "The couplings are from the energies of collinear orders, with the relaxed crystal held. 16 runs were made, in cells of up to 20 atoms. The k-meshes have 30 to 48 points.", "The magnons are from linear spin-wave theory without anisotropy.", "The Curie–Weiss temperature is much rougher than an ordering temperature, and can have the wrong sign where couplings compete.", "A coupling's neighbours are the number of such pairs that an atom of its first site has, on average.", "With the same couplings, quantum spins S would have mean-field and Curie–Weiss temperatures (S + 1)/S times as large as these classical ones.", "The model leaves out the spins' dipolar energy, which matters where they order at a few kelvin.", "The values leave out spin–orbit coupling.", "The remaining notes are on the crystal's structure and ground state.", "Nearly all the compounds of Fr from which the hull is built are copies of like elements' compounds, so a missing competing phase is likelier than usual.", "The gap of a halide in r²SCAN is typically 25 to 35% too narrow, by our tests.", "With spin–orbit coupling a gap in r²SCAN is usually too narrow, so it needn't be nearer the real one than the gap without.", "r²SCAN can choose the wrong magnetic order, or give one to a crystal that really has none."], "caution": "The crystal's structure or ground state is in some doubt; see the notes after the results.", "values": {"neel_temperature_K": 1.0, "mean_field_temperature_K": 1.6, "curie_weiss_temperature_K": -0.74, "model_keeps_the_order": true, "magnon_bandwidth_meV": 0.16, "fastest_magnon_speed_km_per_s": 0.044, "slowest_magnon_speed_km_per_s": 0.03, "mean_spins_with_what_they_induce_μB": {"Gd": 7.0}, "chief_couplings": [{"pair": "Gd–Gd", "distance_Å": 3.83, "neighbours": 2, "spins": "parallel", "J_meV": 0.06}, {"pair": "Gd–Gd", "distance_Å": 4.49, "neighbours": 2, "spins": "opposed", "J_meV": -0.08}, {"pair": "Gd–Gd", "distance_Å": 4.52, "neighbours": 1, "spins": "opposed", "J_meV": -0.14}, {"pair": "Gd–Gd", "distance_Å": 6.37, "neighbours": 2, "spins": "parallel", "J_meV": 0.0}, {"pair": "Gd–Gd", "distance_Å": 6.9, "neighbours": 4, "spins": "opposed", "J_meV": 0.0}, {"pair": "Gd–Gd", "distance_Å": 7.14, "neighbours": 2, "spins": "parallel", "J_meV": 0.0}]}, "structure": {"cell": {"a": 7.139, "b": 11.801, "c": 4.487}, "sites": [["Fr", "2a", 0, 0, 0], ["Gd", "4j", 0, 0.3086, 0.5], ["F", "2c", 0.5, 0, 0.5], ["F", "4i", 0, 0.2989, 0], ["F", "8q", 0.1886, 0.1494, 0.5]], "relaxed_in": "r²SCAN", "starting_structure": "a guess, made by putting other elements into another crystal's structure, with its cell estimated from like compounds, by learned potentials and a fit to DFT's volumes"}, "ground_state": {"method": "r²SCAN", "program": "dft", "energy_above_hull_meV_per_atom": 0, "magnetic_order": "antiferromagnetic", "kind_of_order_is_decided_in_this_method": false}, "notes_on_the_results": {"notes": ["They are fitted to E = −Σ J e·e over pairs of unit vectors, so a positive J favours parallel spins. There are 7 couplings, out to 7.1 Å, which take in those of longer bonds. Of the couplings, 1 is too small to tell from none, and taken as none. The fit misses the energies by 0.00 meV per spin, where those energies span 0.43 meV per spin.", "All of one atom's couplings add up to: Gd +0.42 meV. In such a sum each counts as positive where it favours this order. In the model, parallel spins lie 0.31 meV per spin above this order, with the structure held.", "In the model this order is stable against every small turn, so no spiral, canting or other order lies lower.", "The remaining notes are on the crystal's structure and ground state.", "The magnetic order is undecided, since the lowest states are too close to rank with confidence.", "The gap depends on the order: in r²SCAN and on the same k-points, another state, with a net moment of 14.0 μB per formula unit, has a gap that is 0.08 eV narrower."]}, "run_times": {"this_property": ["r²SCAN single point, 16 runs (spin-polarised): from 57 s (10 atoms, 48 k-points) to 2.9 min (20 atoms, 30 k-points) on 4 vCPUs (Intel Xeon), summing to 30 min.", "UppASD, classical Heisenberg Monte Carlo temperature scan with the model's ground state and spin waves (4 spins and 26 couplings per cell, supercells of some thousands of spins): 15 s on 16 vCPUs (Intel Xeon).", "Together these used 2.0 vCPU-hours."]}}